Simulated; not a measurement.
{"series": "Nb in place of Mo at the dislocations of Mo", "what_changes": "the dislocation", "about": "These values are gathered from the members' own records, and the series may have further members that aren't given here. A pair of members is compared in the methods that have both. The methods disagree on it if two put it in opposite orders, each by more than any stated margin, and it's otherwise too close to tell if one is within that margin. Signs are counted likewise. A percentage is null where the mean size is within the margin. Agreement between methods doesn't show that they're right.", "quantities": [{"quantity": "the binding energy at the best place found, in eV (positive for attraction)", "methods_and_checks": ["Plane-wave PAW DFT, on periodic arrays of dislocations 1 to 4 nm apart. PBEsol relaxed the structures, or RPBE those of Fe, Co and Ni, and the other methods are single points. This kind of calculation narrowly missed its check against measurements. r²SCAN gave 9 of 13 bindings within a factor of 1.5 (median error 18%), while H in Al, N in Fe, O in Ta and Ag in Al were 36 to 70% too weak. Differences between like cases had 13 of 16 signs right, but a median error of 53%, where 50% was allowed. That covers only the hosts Al, Fe, Ni, Cu, Ag, Ta and W."], "members": [{"member": "1/2⟨111⟩ edge dislocation", "PBEsol": 0.3, "r²SCAN": 0.34, "RPBE": 0.29}, {"member": "1/2⟨111⟩ screw dislocation", "note": "Its record lists doubts.", "PBEsol": 0.0, "r²SCAN": 0.03, "RPBE": 0.01}, {"member": "1/2⟨111⟩ 71° mixed dislocation", "PBEsol": 0.23, "r²SCAN": 0.27, "RPBE": 0.24}, {"member": "⟨100⟩ edge dislocation", "PBEsol": 0.27, "r²SCAN": 0.28, "RPBE": 0.24}], "agreement": {"margin": 0.03, "all methods": {"on_each_member's_sign": {"agree": 3, "disagree": 0, "too_close_to_tell": 1}, "on_each_pair's_order": {"agree": 4, "disagree": 0, "too_close_to_tell": 2}}, "r²SCAN against PBEsol": {"on_each_member's_sign": {"agree": 3, "disagree": 0, "too_close_to_tell": 1}, "on_each_pair's_order": {"agree": 4, "disagree": 0, "too_close_to_tell": 2}, "mean_difference": 0.03, "mean_absolute_difference_as_percent_of_the_mean_size": 15.0, "mean_absolute_difference_in_changes_between_members_as_percent_of_their_mean_size": 10.6}, "RPBE against PBEsol": {"on_each_member's_sign": {"agree": 3, "disagree": 0, "too_close_to_tell": 1}, "on_each_pair's_order": {"agree": 4, "disagree": 0, "too_close_to_tell": 2}, "mean_difference": -0.005, "mean_absolute_difference_as_percent_of_the_mean_size": 7.5, "mean_absolute_difference_in_changes_between_members_as_percent_of_their_mean_size": 14.9}}}]}